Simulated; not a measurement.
{"material": "Cmcm SnSe(010) on P6₃mc BeO(10-10)", "family": "junctions of semiconductors and insulators", "design": {"substrate": "BeO", "film": "SnSe Cmcm", "fit": 1}, "method": "One abrupt interface between two stoichiometric slabs in vacuum, at 0 K, with the film strained to the substrate. Indices are on the axes of each space group's standard setting. Each crystal was relaxed beforehand in r²SCAN+rVV10 in VASP. The learned potential PET-MAD ranked its faces and endings, and with D3 chose the arrangement, and but for magnetic metals and some other magnets set the film's thinning and inner displacements and each slab's far face, which DFT holds as they are. r²SCAN+rVV10 in our DFT code (PAW, 480 eV, dipole correction) relaxed up to 6 Å on each side of the interface, and the same atoms of each slab alone, for up to three pairs of endings. The values are those of the pair with the highest work of separation less the cost of its two cuts, which is the potential's less what the bare slabs gain in DFT. Band edges are those of the unstrained bulk crystals in HSE06, plus any spin–orbit shift from r²SCAN in VASP, lined up by the atoms' potentials in each slab's middle, and followed to the interface along any field there.", "check_against_measurements": {"summary": "The valence offsets were compared with published measurements on 103 pairs, whatever face was measured, and the conduction offsets on 40, many of them derived from measured gaps. They were 0.91 and 0.93 eV off (root mean square). Half of the valence offsets were within 0.38 eV, but 19 missed by over 1 eV, and the worst by 3.9 eV. Sorted afterwards, those with a face that is said to be made neutral by a partly filled plane, or with a warning of a field, did no better than predicting no change, and those with a gap of over 6 eV were about 1.2 eV off. The work and the dipole are unchecked. About a fifth of the library was added after this comparison: most of its magnets, ordered alloys and semimetals, every crystal of over 24 atoms, and those with Pr, Nd or a noble gas.", "properties": {"valence offset": {"bar": "missed, with a mean error in a change of 0.92 eV, against a bar of 0.35 and 1.76 for predicting no change", "least_change_taken_as_resolved": "0.95 eV"}, "conduction offset": {"bar": "missed, with a mean error in a change of 0.70 eV, against a bar of 0.35 and 1.42 for predicting no change", "least_change_taken_as_resolved": "0.95 eV"}}}, "known_limit": "Our DFT code often warns that a k-mesh, which is shifted off Γ, lacks the crystal's symmetry. For 107 bulk crystals with that warning, the HSE06 gaps were within 0.1 eV of VASP's. Its effect on the slabs is untested.", "warnings": ["Nothing tests how far the two crystals would react in time, or whether this interface could be grown. Other faces, endings or oxygen contents can give very different values."], "substrate": {"formula": "BeO", "space_group": "P6_3mc", "lattice_lengths_A": [2.689, 2.689, 4.366], "face": "(10-10)", "cells_in_the_ending": 1, "outer_planes_before_relaxing": "BeO, BeO at 0.8 Å, BeO at 2.3 Å", "on_the_relaxed_bare_face": "each element's outermost atom lies at a depth of 0.0 Å for O and 0.2 Å for Be", "hse06_gap_eV": 9.59, "r2scan_rvv10_gap_without_spin_orbit_coupling_eV": 8.51, "spin_orbit_coupling_included": false, "bare_ionisation_energy_eV": 8.47, "bare_electron_affinity_eV": -1.12}, "film": {"formula": "SnSe", "space_group": "Cmcm", "lattice_lengths_A": [4.255, 11.738, 4.228], "face": "(010)", "cells_in_the_ending": 1, "outer_planes_before_relaxing": "SnSe, SnSe at 2.8 Å", "on_the_relaxed_bare_face": "each element's outermost atom lies at a depth of 0.0 Å for Sn and 0.4 Å for Se", "note": "The lattice lengths are the unstrained crystal's, and the bare levels the strained film's.", "hse06_gap_eV": 0.49, "r2scan_rvv10_gap_without_spin_orbit_coupling_eV": 0.32, "spin_orbit_coupling_included": true, "bare_ionisation_energy_eV": 4.4, "bare_electron_affinity_eV": 3.91}, "fit": "2 cells of SnSe(010) on 3 of BeO(10-10), with [100] along [0001], in 35.2 Å² and 116 atoms; the film is strained by +2.6% and −4.6% in the plane and +0.5% along its normal", "values": {"valence_offset_eV": 4.31, "conduction_offset_eV": -4.8, "work_of_separation_J_per_m2": 0.48, "shortest_distance_across_A": 2.78, "interface_dipole_eV": 0.24, "alignment": "straddling (type I), with the lower conduction edge in SnSe and the higher valence edge in SnSe"}, "standard_errors": {}, "definitions": {"valence_offset_eV": "The film's valence edge less the substrate's.", "conduction_offset_eV": "The film's conduction edge less the substrate's.", "work_of_separation_J_per_m2": "The energy to part the interface into two relaxed slabs, with the film still strained.", "shortest_distance_across_A": "The shortest distance between an atom of the substrate and one of the film.", "interface_dipole_eV": "How far joining raises the film's levels against the substrate's, from where a common vacuum level puts them."}, "search": ["the learned potential PET-MAD, with D3's dispersion, relaxed 32 placings, and has a work of separation of 0.65 J/m² for this one", "BeO ends, before relaxing and in one cell of its face, in BeO, BeO at 0.8 Å, BeO at 2.3 Å", "SnSe ends, before relaxing and in one cell of its face, in SnSe, SnSe at 2.8 Å"], "other_endings": [], "bonding": "shortest distance across 2.78 Å (Se–Be, the film's atom first); contacts within 1.17 times their covalent radii and 0.7 Å of both atoms' shortest: none", "structure": {"cell_A": [[0.0, 4.366, 0.0], [-8.066, 0.0, 0.0], [0.0, 0.0, 51.2]], "symbols": "Be O Be O Be O Be O Be O Be O Be O Be O Be O Be O Be O Be O Be O Be O Be O Be O Be O Be O Be O Be O Be O Be O Be O Be O Be O Be O Be O Be O Be O Be O Be O Be O Be O Be O Be O Be O Be O Be O Be O Be O Be O Be O Sn Se Se Sn Sn Se Se Sn Sn Se Se Sn Sn Se Se Sn Sn Se Se Sn Sn Se Se Sn Sn Se Se Sn Sn Se Se Sn", "substrate_atoms": 84, "positions_from_the_learned_potential_A": [[-2.69, 4.23, 6.86], [-2.69, 2.74, 6.64], [-4.03, 2.2, 7.27], [-4.04, 0.54, 7.34], [-4.03, 4.35, 8.96], [-4.03, 2.72, 8.93], [-2.69, 2.19, 9.68], [-2.69, 0.54, 9.69], [-2.69, 4.37, 11.24], [-2.69, 2.72, 11.24], [-4.03, 2.18, 12.02], [-4.03, 0.53, 12.02], [-4.03, 4.37, 13.57], [-4.03, 2.72, 13.57], [-2.69, 2.18, 14.35], [-2.69, 0.53, 14.35], [-2.69, 4.37, 15.9], [-2.69, 2.72, 15.9], [-4.03, 2.18, 16.67], [-4.03, 0.53, 16.67], [-4.03, 0.01, 18.22], [-4.03, 2.72, 18.24], [-5.38, 2.17, 18.94], [-5.38, 0.54, 19.0], [-2.67, 0.02, 20.59], [-2.69, 2.73, 20.6], [-4.04, 2.08, 21.04], [-4.03, 0.57, 21.28], [-0.0, 4.23, 6.86], [-0.0, 2.74, 6.64], [-1.35, 2.2, 7.27], [-1.35, 0.54, 7.34], [-1.34, 4.35, 8.96], [-1.35, 2.72, 8.93], [-0.0, 2.19, 9.68], [-0.0, 0.54, 9.69], [-0.0, 4.37, 11.24], [-0.0, 2.72, 11.24], [-1.34, 2.18, 12.02], [-1.34, 0.53, 12.02], [-1.34, 4.37, 13.57], [-1.34, 2.72, 13.57], [-0.0, 2.18, 14.35], [-0.0, 0.53, 14.35], [-0.0, 4.37, 15.9], [-0.0, 2.72, 15.9], [-1.34, 2.18, 16.67], [-1.34, 0.53, 16.67], [-1.34, 0.01, 18.22], [-1.34, 2.72, 18.24], [-2.68, 2.17, 18.96], [-2.69, 0.54, 18.99], [-0.02, 0.02, 20.59], [-0.0, 2.73, 20.6], [-1.34, 2.08, 21.21], [-1.34, 0.56, 21.26], [-5.38, 4.23, 6.86], [-5.38, 2.74, 6.64], [-6.72, 2.2, 7.27], [-6.72, 0.54, 7.34], [-6.72, 4.35, 8.96], [-6.72, 2.72, 8.93], [-5.38, 2.19, 9.68], [-5.38, 0.54, 9.69], [-5.38, 4.37, 11.24], [-5.38, 2.72, 11.24], [-6.72, 2.18, 12.02], [-6.72, 0.53, 12.02], [-6.72, 4.37, 13.57], [-6.72, 2.72, 13.57], [-5.38, 2.18, 14.35], [-5.38, 0.53, 14.35], [-5.38, 4.37, 15.9], [-5.38, 2.72, 15.9], [-6.72, 2.18, 16.67], [-6.72, 0.53, 16.67], [-6.72, 0.01, 18.22], [-6.73, 2.72, 18.24], [-0.01, 2.17, 18.96], [-8.06, 0.54, 18.99], [-5.38, 0.02, 20.61], [-5.38, 2.74, 20.57], [-6.72, 2.08, 21.06], [-6.73, 0.57, 21.28], [-1.56, 3.86, 44.56], [-3.58, 1.96, 44.25], [-1.57, 4.12, 41.85], [-3.59, 1.64, 41.54], [-1.51, 2.08, 38.62], [-3.53, 4.27, 38.35], [-1.51, 2.08, 35.9], [-3.53, 4.27, 35.64], [-1.51, 4.27, 32.72], [-3.53, 2.08, 32.45], [-1.51, 4.27, 30.0], [-3.53, 2.09, 29.74], [-1.38, 2.63, 26.7], [-3.4, 0.16, 26.63], [-1.38, 2.35, 23.86], [-3.4, 0.32, 23.84], [-5.6, 3.86, 44.56], [-7.61, 1.96, 44.25], [-5.6, 4.12, 41.85], [-7.62, 1.64, 41.54], [-5.54, 2.08, 38.62], [-7.56, 4.27, 38.35], [-5.54, 2.08, 35.9], [-7.56, 4.27, 35.64], [-5.54, 4.27, 32.72], [-7.56, 2.08, 32.45], [-5.54, 4.27, 30.0], [-7.56, 2.09, 29.74], [-5.41, 2.62, 26.74], [-7.43, 0.16, 26.63], [-5.42, 2.34, 23.97], [-7.44, 0.32, 23.84]], "relaxed_positions_A": [[-2.69, 4.23, 6.86], [-2.69, 2.74, 6.64], [-4.03, 2.2, 7.27], [-4.04, 0.54, 7.34], [-4.03, 4.35, 8.96], [-4.03, 2.72, 8.93], [-2.69, 2.19, 9.68], [-2.69, 0.54, 9.69], [-2.69, 4.37, 11.24], [-2.69, 2.72, 11.24], [-4.03, 2.18, 12.02], [-4.03, 0.53, 12.02], [-4.03, 4.37, 13.57], [-4.03, 2.72, 13.57], [-2.69, 2.18, 14.35], [-2.69, 0.53, 14.35], [-2.69, 4.37, 15.9], [-2.69, 2.72, 15.9], [-4.03, 2.18, 16.67], [-4.03, 0.53, 16.67], [-4.03, 0.01, 18.24], [-4.03, 2.72, 18.23], [-5.38, 2.17, 18.96], [-5.38, 0.54, 18.99], [-2.68, 0.02, 20.62], [-2.69, 2.73, 20.6], [-4.04, 2.08, 21.1], [-4.03, 0.58, 21.26], [-0.0, 4.23, 6.86], [-0.0, 2.74, 6.64], [-1.35, 2.2, 7.27], [-1.35, 0.54, 7.34], [-1.34, 4.35, 8.96], [-1.35, 2.72, 8.93], [-0.0, 2.19, 9.68], [0.0, 0.54, 9.69], [0.0, 4.37, 11.24], [0.0, 2.72, 11.24], [-1.34, 2.18, 12.02], [-1.34, 0.53, 12.02], [-1.34, 4.37, 13.57], [-1.34, 2.72, 13.57], [0.0, 2.18, 14.35], [0.0, 0.53, 14.35], [0.0, 4.37, 15.9], [0.0, 2.72, 15.9], [-1.34, 2.18, 16.67], [-1.34, 0.53, 16.67], [-1.34, 0.01, 18.24], [-1.34, 2.72, 18.24], [-2.68, 2.17, 18.99], [-2.69, 0.54, 18.99], [-0.01, 0.02, 20.62], [0.0, 2.72, 20.61], [-1.35, 2.08, 21.22], [-1.34, 0.55, 21.26], [-5.38, 4.23, 6.86], [-5.38, 2.74, 6.64], [-6.72, 2.2, 7.27], [-6.72, 0.54, 7.34], [-6.72, 4.35, 8.96], [-6.72, 2.72, 8.93], [-5.38, 2.19, 9.68], [-5.38, 0.54, 9.69], [-5.38, 4.37, 11.24], [-5.38, 2.72, 11.24], [-6.72, 2.18, 12.02], [-6.72, 0.53, 12.02], [-6.72, 4.37, 13.57], [-6.72, 2.72, 13.57], [-5.38, 2.18, 14.35], [-5.38, 0.53, 14.35], [-5.38, 4.37, 15.9], [-5.38, 2.72, 15.9], [-6.72, 2.18, 16.67], [-6.72, 0.53, 16.67], [-6.72, 0.01, 18.23], [-6.73, 2.72, 18.23], [-0.01, 2.17, 18.99], [-8.06, 0.54, 18.99], [-5.38, 0.02, 20.62], [-5.38, 2.73, 20.57], [-6.71, 2.08, 21.1], [-6.72, 0.57, 21.26], [-1.45, 3.93, 44.61], [-3.47, 2.03, 44.3], [-1.45, 4.19, 41.89], [-3.48, 1.71, 41.59], [-1.4, 2.16, 38.66], [-3.41, 4.34, 38.39], [-1.4, 2.15, 35.95], [-3.41, 4.34, 35.68], [-1.4, 4.34, 32.76], [-3.41, 2.15, 32.49], [-1.4, 4.34, 30.05], [-3.41, 2.16, 29.78], [-1.4, 2.55, 26.82], [-3.41, 0.1, 26.7], [-1.4, 2.23, 24.0], [-3.41, 0.21, 23.95], [-5.48, 3.93, 44.61], [-7.5, 2.03, 44.3], [-5.49, 4.19, 41.89], [-7.51, 1.71, 41.59], [-5.43, 2.16, 38.66], [-7.45, 4.34, 38.39], [-5.43, 2.15, 35.95], [-7.45, 4.34, 35.68], [-5.43, 4.34, 32.76], [-7.45, 2.15, 32.49], [-5.43, 4.34, 30.05], [-7.45, 2.16, 29.78], [-5.43, 2.53, 26.84], [-7.45, 0.1, 26.7], [-5.43, 2.21, 24.07], [-7.45, 0.22, 23.95]], "largest_force_eV_per_A": 0.042}, "run_times": ["structure search with the learned potential PET-MAD and D3 (116 atoms): 194 s on 16 vCPUs (Intel Xeon).", "r²SCAN+rVV10 potentials and edges of a bulk crystal in our DFT code, 2 runs (4 atoms): 3 to 6 s each on 16 vCPUs (AMD EPYC).", "HSE06 band edges of a bulk crystal in our DFT code, 2 runs (4 atoms): 4 to 9 s each on 16 vCPUs (AMD EPYC).", "r²SCAN+rVV10 relaxation of a slab in our DFT code, 3 runs (32 to 116 atoms): 27 to 444 s each on 16 vCPUs (AMD EPYC, Intel Xeon).", "r²SCAN+rVV10 single point of a slab in our DFT code, 3 runs (32 to 116 atoms): 29 to 122 s each on 16 vCPUs (AMD EPYC, Intel Xeon)."]}